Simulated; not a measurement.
{"formula": "CoTa4S8", "space_group": "P6_3/mmc", "property": "magnetic ground state among collinear orders", "method": {"name": "r²SCAN", "program": "dft", "known_error": "On metals of V to Ni other than oxides and halides in our tests, it told rightly whether a magnet has a net moment or is an antiferromagnet in 82 of 96, made strong magnets' net moments 14% too large on average, and gave moments to 13 of 22 that have no magnetic order. Its competing phases and elements may have used any of our builds. Put on one zero, their energies agreed within 0.13 meV per atom in nine of ten, but about one magnetic run in fifty ended in another state."}, "notes": ["The moments are spins alone, and a site's is that within a sphere whose radius is about 0.4 of its atom's shortest bond.", "A label such as S2 counts that element's sites, in the structure's order.", "The values with spin–orbit coupling rest on a further run, with no atom moved and the spins started along c. All the others leave it out.", "Plain r²SCAN's moments in the antiferromagnetic metals that we tested were about right where the measured ones are large, but 1 to 2 μB too high where those are about 2 μB or less. Plain r²SCAN also gives moments, small or large, to many metals that have no magnetic order.", "Without a U, r²SCAN can turn an insulating sulfide or selenide with moments into a metal, as r²SCAN did GaV₄S₈ in our tests, though most such metals had no gap in HSE06 either."], "caution": "Some of these results are doubtful; see the notes after them.", "values": {"magnetic_order": "antiferromagnetic", "kind_of_order_is_decided_in_this_method": true, "net_moment_μB_per_formula_unit": 0.0, "site_moments_μB": {"Co": [2.03, -2.03], "S2": [0.03, -0.03]}, "with_spin_orbit": {"sizes_of_spin_moments_μB": {"Co": 2.03}}, "without_it_on_the_same_k_points": {"sizes_of_spin_moments_μB": {"Co": 2.03}}, "list_of_orders": [{"order": "the ground state's order (spins opposed in all of the Co–Co pairs at 6.04 Å and none at 6.66 Å)", "energy_meV_per_magnetic_atom": -22}, {"order": "spins opposed in half of the Co–Co pairs at 6.04 Å and none at 6.66 Å", "energy_meV_per_magnetic_atom": -8.0}, {"order": "parallel spins", "energy_meV_per_magnetic_atom": 0}, {"order": "spins opposed in all of the Co–Co pairs at 6.04 Å and 2/3 at 6.66 Å", "energy_meV_per_magnetic_atom": 2.1}]}, "structure": {"cell": {"a": 6.661, "c": 12.021}, "sites": [["Co", "2a", 0, 0, 0], ["Ta", "2b", 0, 0, 0.25], ["Ta", "6h", 0.4929, 0.9858, 0.25], ["S", "4f", "1/3", "2/3", 0.1168], ["S", "12k", 0.1673, 0.3346, 0.6218]], "relaxed_in": "r²SCAN", "starting_structure": "a guess, made by putting other elements into another crystal's structure, and relaxing or resizing it with learned potentials"}, "ground_state": {"method": "r²SCAN", "program": "dft", "energy_above_hull_meV_per_atom": 0}, "notes_on_the_results": {"notes": ["By their coarse meshes of k-points, the list's energies can be several meV off.", "Spins are opposed in all of the Co–Co pairs at 6.01 Å and in none at 6.66 Å. The spins form alternating (001) layers, 6.0 Å apart. With its spins parallel, the net moment is 2.17 μB per formula unit, which counts the spin outside the spheres too.", "This is the lowest state found from nine collinear starts. The list's distances and energies, per Co, are from rougher runs with fewer k-points, on the structure relaxed from parallel spins. With the two compared states relaxed and with the full k-points, this state lies 29 meV per Co below parallel spins. The list leaves out further states, from +12.1 up."]}}